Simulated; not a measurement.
{"series": "Adsorption of Ti(OiPr)4 on α-Al₂O₃(0001)", "what_changes": "how the surface is ended", "about": "These values are gathered from the members' own records, and the series may have further members that aren't given here. A pair of members is compared in the methods that have both. The methods disagree on it if two put it in opposite orders, each by more than any stated margin, and it's otherwise too close to tell if one is within that margin. Signs are counted likewise. A percentage is null where the mean size is within the margin. Agreement between methods doesn't show that they're right.", "quantities": [{"quantity": "adsorption energy, in eV", "methods_and_checks": ["Plane-wave PAW DFT, with one adsorbate in a periodic slab's cell. A learned potential proposed the poses, r²SCAN+rVV10 relaxed the best, and the other functionals took its lowest structure, which they relaxed again on metals and left as it was elsewhere, so another form may be lower in them. Each value is for the lowest structure found in which the adsorbate stays whole, counted from the clean slab and the free adsorbate, and is negative for binding. A member that reacted in every start, or in effect in its lowest structure, is missing. Reactions weren't searched for and no barrier was calculated, so a member with no remark on a lower product may be only metastable too. Members can also differ in their cell, as each one's coverage shows, and unlike surfaces in their slab's thickness and in how fully they're ended."], "members": [{"member": "bare α-Al₂O₃(0001)", "note": "0.7 per nm²; Ti bonded to the surface's O at 2.16 Å; its class is unchecked against measurements", "r²SCAN+rVV10": -5.33, "rev-vdW-DF2": -4.74, "RPBE-D3": -4.64, "HSE06-D3": -5.44, "ωB97M-V": -5.37}, {"member": "fluorinated α-Al₂O₃(0001), with 15.3 bridging F per nm²", "note": "0.7 per nm²; no bond to the surface; its class is unchecked against measurements", "r²SCAN+rVV10": -0.82, "rev-vdW-DF2": -0.7, "RPBE-D3": -0.84, "HSE06-D3": -0.99, "ωB97M-V": -0.9}, {"member": "hydroxylated α-Al₂O₃(0001), with 15.3 bridging OH per nm²", "note": "0.7 per nm²; Ti bonded to the surface's O at 2.46 Å, hydrogen-bonded; its class is unchecked against measurements", "r²SCAN+rVV10": -1.68, "rev-vdW-DF2": -1.44, "RPBE-D3": -1.65, "HSE06-D3": -1.81, "ωB97M-V": -1.74}], "agreement": {"margin": 0.05, "all methods": {"on_each_member's_sign": {"agree": 3, "disagree": 0}, "on_each_pair's_order": {"agree": 3, "disagree": 0}}, "rev-vdW-DF2 against r²SCAN+rVV10": {"on_each_member's_sign": {"agree": 3, "disagree": 0}, "on_each_pair's_order": {"agree": 3, "disagree": 0}, "mean_difference": 0.317, "mean_absolute_difference_as_percent_of_the_mean_size": 12.1, "mean_absolute_difference_in_changes_between_members_as_percent_of_their_mean_size": 10.4}, "RPBE-D3 against r²SCAN+rVV10": {"on_each_member's_sign": {"agree": 3, "disagree": 0}, "on_each_pair's_order": {"agree": 3, "disagree": 0}, "mean_difference": 0.233, "mean_absolute_difference_as_percent_of_the_mean_size": 9.5, "mean_absolute_difference_in_changes_between_members_as_percent_of_their_mean_size": 15.7}, "HSE06-D3 against r²SCAN+rVV10": {"on_each_member's_sign": {"agree": 3, "disagree": 0}, "on_each_pair's_order": {"agree": 3, "disagree": 0}, "mean_difference": -0.137, "mean_absolute_difference_as_percent_of_the_mean_size": 5.2, "mean_absolute_difference_in_changes_between_members_as_percent_of_their_mean_size": 1.3}, "ωB97M-V against r²SCAN+rVV10": {"on_each_member's_sign": {"agree": 3, "disagree": 0}, "on_each_pair's_order": {"agree": 3, "disagree": 0}, "mean_difference": -0.06, "mean_absolute_difference_as_percent_of_the_mean_size": 2.3, "mean_absolute_difference_in_changes_between_members_as_percent_of_their_mean_size": 0.9}}}]}